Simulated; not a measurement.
{"formula": "La2GaSbO7", "space_group": "Imma", "property": "infrared spectrum", "method": {"name": "r²SCAN, from the harmonic vibrations at Γ and the Born charges", "program": "dft", "known_error": "In our tests of r²SCAN on 200 measured infrared and Raman lines of 41 crystals, half of the frequencies were within 1.6% and nine in ten within 7%, soft ones worst, but no intensity was compared with a measurement."}, "notes": ["By symmetry, the optical modes are 6Ag + 3B1g + 6B2g + 6B3g, seen in Raman spectra alone; 13B1u + 11B2u + 11B3u, seen in infrared spectra alone; and 7Au, seen in neither.", "Only a few kinds of bond are examined in naming a mode's motion, so it may also stretch others.", "The lines are at their harmonic, transverse frequencies. Stability away from Γ wasn't calculated. Intensities are areas, averaged over directions and for a mole of the formula as it's written. A relative one has the largest as 100, and is null where symmetry forbids the line. Brackets give the direction of the field that is absorbed. Only the main shares of the kinetic energy are given.", "The values leave out spin–orbit coupling.", "The remaining notes are on the crystal's structure and ground state.", "The gap in r²SCAN is typically 20 to 30% too narrow, by our tests."], "caution": "Some of these results are doubtful; see the notes after them.", "structure": {"cell": {"a": 7.402, "b": 7.509, "c": 10.539}, "sites": [["La", "4a", 0, 0, 0], ["La", "4c", 0.25, 0.25, 0.25], ["Ga", "4d", 0.25, 0.25, 0.75], ["Sb", "4b", 0, 0, 0.5], ["O", "4e", 0, 0.25, 0.1258], ["O", "4e", 0, 0.25, 0.4267], ["O", "4e", 0, 0.25, 0.8265], ["O", "16j", 0.1969, 0.045, 0.6244]], "relaxed_in": "r²SCAN", "starting_structure": "a guess, made by putting other elements into another crystal's structure, and relaxing or resizing it with learned potentials"}, "values": {"infrared_active_lines": 35, "strongest_line_cm-1": 368, "its_intensity_km_per_mol": 1764, "total_intensity_km_per_mol": 9169, "highest_polar_longitudinal_frequency_cm-1": 687, "lines": [{"frequency_cm-1": 28, "symmetry": "B2u (∥ b)", "relative_intensity": 0, "raman_active": false, "kinetic_energy": "La 97%"}, {"frequency_cm-1": 62, "symmetry": "Au", "relative_intensity": null, "raman_active": false, "kinetic_energy": "La 97%"}, {"frequency_cm-1": 80, "symmetry": "B3u (∥ a)", "relative_intensity": 0, "raman_active": false, "kinetic_energy": "La 97%"}, {"frequency_cm-1": 93, "symmetry": "B1u (∥ c)", "relative_intensity": 2, "raman_active": false, "kinetic_energy": "La 68%, Sb 17%"}, {"frequency_cm-1": 101, "symmetry": "B2u (∥ b)", "relative_intensity": 8, "raman_active": false, "kinetic_energy": "La 42%, Sb 41%"}, {"frequency_cm-1": 102, "symmetry": "Au", "relative_intensity": null, "raman_active": false, "kinetic_energy": "La 76%"}, {"frequency_cm-1": 113, "symmetry": "B3u (∥ a)", "relative_intensity": 0, "raman_active": false, "kinetic_energy": "Ga 43%, La 39%"}, {"frequency_cm-1": 115, "symmetry": "B1u (∥ c)", "relative_intensity": 0, "raman_active": false, "kinetic_energy": "La 49%, Ga 31%"}, {"frequency_cm-1": 143, "symmetry": "B1u (∥ c)", "relative_intensity": 3, "raman_active": false, "kinetic_energy": "La 78%"}, {"frequency_cm-1": 143, "symmetry": "B3u (∥ a)", "relative_intensity": 0, "raman_active": false, "kinetic_energy": "La 68%, Ga 24%"}, {"frequency_cm-1": 143, "symmetry": "B2u (∥ b)", "relative_intensity": 6, "raman_active": false, "kinetic_energy": "La 78%"}, {"frequency_cm-1": 157, "symmetry": "B2u (∥ b)", "relative_intensity": 0, "raman_active": false, "kinetic_energy": "Sb 51%, Ga 29%"}, {"frequency_cm-1": 165, "symmetry": "Au", "relative_intensity": null, "raman_active": false, "kinetic_energy": "Ga 54%, Sb 37%"}, {"frequency_cm-1": 166, "symmetry": "B3u (∥ a)", "relative_intensity": 0, "raman_active": false, "kinetic_energy": "Ga 77%"}, {"frequency_cm-1": 200, "symmetry": "B1u (∥ c)", "relative_intensity": 26, "raman_active": false, "kinetic_energy": "Ga 46%, O 27%, La 16%"}, {"frequency_cm-1": 202, "symmetry": "B3u (∥ a)", "relative_intensity": 36, "raman_active": false, "kinetic_energy": "O 38%, Ga 26%, La 24%"}, {"frequency_cm-1": 214, "symmetry": "B2u (∥ b)", "relative_intensity": 4, "raman_active": false, "kinetic_energy": "Sb 39%, O 30%, Ga 20%"}, {"frequency_cm-1": 221, "symmetry": "B2g", "relative_intensity": null, "raman_active": true, "kinetic_energy": "O 100%"}, {"frequency_cm-1": 224, "symmetry": "Au", "relative_intensity": null, "raman_active": false, "kinetic_energy": "O 36%, La 23%, Ga 21%"}, {"frequency_cm-1": 226, "symmetry": "B1u (∥ c)", "relative_intensity": 1, "raman_active": false, "kinetic_energy": "O 40%, Ga 26%, Sb 20%"}, {"frequency_cm-1": 242, "symmetry": "B1u (∥ c)", "relative_intensity": 2, "raman_active": false, "kinetic_energy": "Sb 51%, Ga 24%, O 18%"}, {"frequency_cm-1": 248, "symmetry": "B1g", "relative_intensity": null, "raman_active": true, "kinetic_energy": "O 100%"}, {"frequency_cm-1": 262, "symmetry": "B3g", "relative_intensity": null, "raman_active": true, "kinetic_energy": "O 100%"}, {"frequency_cm-1": 264, "symmetry": "B2u (∥ b)", "relative_intensity": 28, "raman_active": false, "kinetic_energy": "O 82%"}, {"frequency_cm-1": 268, "symmetry": "Au", "relative_intensity": null, "raman_active": false, "kinetic_energy": "O 94%"}, {"frequency_cm-1": 280, "symmetry": "B2g", "relative_intensity": null, "raman_active": true, "kinetic_energy": "O 100%"}, {"frequency_cm-1": 283, "symmetry": "B3u (∥ a)", "relative_intensity": 3, "raman_active": false, "kinetic_energy": "O 95%"}, {"frequency_cm-1": 294, "symmetry": "B1u (∥ c)", "relative_intensity": 5, "raman_active": false, "kinetic_energy": "La 89%"}, {"frequency_cm-1": 302, "symmetry": "B3g", "relative_intensity": null, "raman_active": true, "kinetic_energy": "O 100%"}, {"frequency_cm-1": 304, "symmetry": "B2u (∥ b)", "relative_intensity": 88, "raman_active": false, "kinetic_energy": "O 67%, Sb 21%"}, {"frequency_cm-1": 304, "symmetry": "Ag", "relative_intensity": null, "raman_active": true, "kinetic_energy": "O 100%"}, {"frequency_cm-1": 309, "symmetry": "B1u (∥ c)", "relative_intensity": 58, "raman_active": false, "kinetic_energy": "O 51%, Ga 29%"}, {"frequency_cm-1": 316, "symmetry": "Ag", "relative_intensity": null, "raman_active": true, "kinetic_energy": "O 100%"}, {"frequency_cm-1": 320, "symmetry": "B1g", "relative_intensity": null, "raman_active": true, "kinetic_energy": "O 100%"}, {"frequency_cm-1": 332, "symmetry": "B3u (∥ a)", "relative_intensity": 3, "raman_active": false, "kinetic_energy": "O 89%"}, {"frequency_cm-1": 357, "symmetry": "B1u (∥ c)", "relative_intensity": 0, "raman_active": false, "kinetic_energy": "O 89%"}, {"frequency_cm-1": 368, "symmetry": "B3u (∥ a)", "relative_intensity": 100, "raman_active": false, "kinetic_energy": "O 61%, Sb 28%"}, {"frequency_cm-1": 371, "symmetry": "Au", "relative_intensity": null, "raman_active": false, "kinetic_energy": "O 65%, Sb 24%"}, {"frequency_cm-1": 376, "symmetry": "B2g", "relative_intensity": null, "raman_active": true, "kinetic_energy": "O 100%", "motion": "stretches Ga–O"}, {"frequency_cm-1": 377, "symmetry": "B2u (∥ b)", "relative_intensity": 0, "raman_active": false, "kinetic_energy": "O 90%"}, {"frequency_cm-1": 386, "symmetry": "B2u (∥ b)", "relative_intensity": 17, "raman_active": false, "kinetic_energy": "O 88%"}, {"frequency_cm-1": 390, "symmetry": "B1u (∥ c)", "relative_intensity": 38, "raman_active": false, "kinetic_energy": "O 81%"}, {"frequency_cm-1": 401, "symmetry": "B3u (∥ a)", "relative_intensity": 4, "raman_active": false, "kinetic_energy": "O 86%"}, {"frequency_cm-1": 413, "symmetry": "B3g", "relative_intensity": null, "raman_active": true, "kinetic_energy": "O 100%"}, {"frequency_cm-1": 415, "symmetry": "B1u (∥ c)", "relative_intensity": 10, "raman_active": false, "kinetic_energy": "O 64%, Sb 34%"}, {"frequency_cm-1": 422, "symmetry": "Ag", "relative_intensity": null, "raman_active": true, "kinetic_energy": "O 100%"}, {"frequency_cm-1": 422, "symmetry": "B2g", "relative_intensity": null, "raman_active": true, "kinetic_energy": "O 100%"}, {"frequency_cm-1": 472, "symmetry": "B3u (∥ a)", "relative_intensity": 10, "raman_active": false, "kinetic_energy": "O 97%", "motion": "stretches Ga–O"}, {"frequency_cm-1": 478, "symmetry": "B1u (∥ c)", "relative_intensity": 0, "raman_active": false, "kinetic_energy": "O 90%"}, {"frequency_cm-1": 489, "symmetry": "B1g", "relative_intensity": null, "raman_active": true, "kinetic_energy": "O 100%", "motion": "stretches Sb–O"}, {"frequency_cm-1": 497, "symmetry": "Ag", "relative_intensity": null, "raman_active": true, "kinetic_energy": "O 100%"}, {"frequency_cm-1": 515, "symmetry": "B3g", "relative_intensity": null, "raman_active": true, "kinetic_energy": "O 100%"}, {"frequency_cm-1": 541, "symmetry": "Ag", "relative_intensity": null, "raman_active": true, "kinetic_energy": "O 100%"}, {"frequency_cm-1": 545, "symmetry": "B3g", "relative_intensity": null, "raman_active": true, "kinetic_energy": "O 100%", "motion": "stretches Sb–O"}, {"frequency_cm-1": 550, "symmetry": "B2g", "relative_intensity": null, "raman_active": true, "kinetic_energy": "O 100%"}, {"frequency_cm-1": 568, "symmetry": "B1u (∥ c)", "relative_intensity": 24, "raman_active": false, "kinetic_energy": "O 92%", "motion": "stretches Sb–O"}, {"frequency_cm-1": 590, "symmetry": "B2u (∥ b)", "relative_intensity": 12, "raman_active": false, "kinetic_energy": "O 91%", "motion": "stretches Sb–O"}, {"frequency_cm-1": 602, "symmetry": "B3u (∥ a)", "relative_intensity": 19, "raman_active": false, "kinetic_energy": "O 93%", "motion": "stretches Sb–O and Ga–O"}, {"frequency_cm-1": 630, "symmetry": "Au", "relative_intensity": null, "raman_active": false, "kinetic_energy": "O 93%", "motion": "stretches Sb–O"}, {"frequency_cm-1": 646, "symmetry": "B2g", "relative_intensity": null, "raman_active": true, "kinetic_energy": "O 100%", "motion": "stretches Ga–O and Sb–O"}, {"frequency_cm-1": 656, "symmetry": "B2u (∥ b)", "relative_intensity": 8, "raman_active": false, "kinetic_energy": "O 96%", "motion": "stretches Sb–O"}, {"frequency_cm-1": 677, "symmetry": "Ag", "relative_intensity": null, "raman_active": true, "kinetic_energy": "O 100%", "motion": "stretches Sb–O and Ga–O"}, {"frequency_cm-1": 709, "symmetry": "B3g", "relative_intensity": null, "raman_active": true, "kinetic_energy": "O 100%", "motion": "stretches Sb–O"}]}, "ground_state": {"method": "r²SCAN", "program": "dft", "energy_above_hull_meV_per_atom": 22, "magnetic_order": "none"}, "notes_on_the_results": {"notes": ["The second strongest line, at 304 cm⁻¹, is 88% as strong as the strongest, so a small error could make them change places.", "The Born charges, as means over directions and each element's atoms, are 4.12 for La, 3.56 for Ga, 4.81 for Sb and −2.37 for O. A line's dipole needn't follow from the mean Born charges, since their principal values run from −3.08 to −1.87 for O."]}, "run_times": {"this_property": ["r²SCAN DFPT Γ-point phonons, permittivity and Born charges with their ground state (22 atoms, 72 k-points, further k-points of its own for the field's response): 3.3 min on 16 vCPUs (Intel Xeon)."]}}